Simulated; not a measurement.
{"material": "P4/mmm FePt(001) on C2/m As₂Te₃(201)", "family": "metals on semiconductors and insulators", "design": {"substrate": "As2Te3", "film": "FePt", "fit": 1}, "method": "One abrupt interface between two stoichiometric slabs in vacuum, at 0 K, with the film strained to the substrate. Indices are on the axes of each space group's standard setting. Each crystal was relaxed beforehand in r²SCAN+rVV10 in VASP. The learned potential PET-MAD ranked its faces and endings, and with D3 chose the arrangement, and but for magnetic metals and some other magnets set the film's thinning and inner displacements and each slab's far face, which DFT holds as they are. r²SCAN+rVV10 in our DFT code (PAW, 480 eV, dipole correction) relaxed up to 6 Å on each side of the interface, and the same atoms of each slab alone, for up to three pairs of endings. The values are those of the pair with the highest work of separation less the cost of its two cuts, which is the potential's less what the bare slabs gain in DFT. Band edges are those of the unstrained bulk crystals in HSE06, plus any spin–orbit shift from r²SCAN in VASP, lined up by the atoms' potentials in each slab's middle, and followed to the interface along any field there.", "check_against_measurements": {"summary": "The barriers were compared with published measurements on 249 pairs, whatever face was measured and with a pair's two barriers related by its measured gap, and were 0.45 eV off for electrons and 0.53 for holes (root mean square), with the largest misses on wide gaps. Their differences between two substrates under one metal beat predicting none, though for electrons only narrowly without the gaps of over 5 eV, but those between two metals on one substrate didn't: they were 0.44 eV off against 0.38, though 70% of those measured at 0.2 eV or more had the right sign. The works were compared with those of 62 pairs, mostly from liquid drops on ceramics or glass and then raised by 28% (the median by which the solid metals' calculated surface energies exceed their liquids' measured surface tensions), and were 0.76 J/m² too high on average, most of all on nitrides, SiC and diamond, and their differences were worse than predicting none (1.04 against 0.54 J/m²). The dipole is unchecked. Where two metals' barriers were calculated to differ by 0.65 eV or more, the measured difference was typically a third of that, so a ranking of metals is the calculation's, and may not hold in real contacts. The 25 electron barriers that were calculated at 0.6 eV or less, with 1.5 eV or more for holes, were 0.5 eV too low on average. About a fifth of the library was added after this comparison: most of its magnets, ordered alloys and semimetals, every crystal of over 24 atoms, and those with Pr, Nd or a noble gas. Eleven electron barriers with those metals, seven of them Cr's, were then 0.77 eV off, or 0.43 without Cr on BN, which was 2.2 eV too low. Three more were stopped unfinished.", "properties": {"electron barrier": {"bar": "missed, with an error in a change of substrate of 0.63 eV, against a bar of 0.40 and 1.31 for predicting no change", "least_change_taken_as_resolved": "0.65 eV"}, "hole barrier": {"bar": "missed, with an error in a change of substrate of 0.80 eV, against a bar of 0.40 and 1.71 for predicting no change", "least_change_taken_as_resolved": "0.8 eV"}}, "failed": {"a barrier's change between two metals on one substrate": "an error of 0.44 eV, against a bar of 0.40 and 0.38 for predicting no change", "work of separation": "an error in a change of 1.04 J/m², against a bar of 0.45 and 0.54 for predicting no change"}}, "known_limit": "Against measurements of liquid metals on crystals with a gap, this method's works of separation did worse than predicting no change. They are those of ideal, clean faces, and can be many times the measured ones, above all on diamond, SiC and nitrides. Our DFT code often warns that a k-mesh, which is shifted off Γ, lacks the crystal's symmetry. For 107 bulk crystals with that warning, the HSE06 gaps were within 0.1 eV of VASP's. Its effect on the slabs is untested.", "warnings": ["Spin–orbit coupling may close or invert As₂Te₃'s gap, which these edges don't allow for, so they may be out by a few tenths of an eV.", "Nothing tests how far the two crystals would react in time, or whether this interface could be grown. Other faces, endings or oxygen contents can give very different values."], "caution": "Some of these results are doubtful; see the notes after them.", "substrate": {"formula": "As2Te3", "space_group": "C2/m", "lattice_lengths_A": [14.653, 4.022, 10.022], "face": "(201)", "cells_in_the_ending": 1, "outer_planes_before_relaxing": "Te, Te at 0.6 Å, AsTe at 1.3 Å, As at 1.9 Å", "on_the_relaxed_bare_face": "each element's outermost atom lies at a depth of 0.0 Å for Te and 1.4 Å for As", "hse06_gap_eV": 0.67, "r2scan_rvv10_gap_without_spin_orbit_coupling_eV": 0.57, "spin_orbit_coupling_included": true, "bare_ionisation_energy_eV": 4.99, "bare_electron_affinity_eV": 4.32}, "film": {"formula": "FePt", "space_group": "P4/mmm", "lattice_lengths_A": [2.727, 2.727, 3.709], "face": "(001)", "cells_in_the_ending": 1, "outer_planes_before_relaxing": "Fe, Pt at 1.9 Å", "on_the_relaxed_bare_face": "each element's outermost atom lies at a depth of 0.0 Å for Fe and 1.8 Å for Pt", "note": "The lattice lengths are the unstrained crystal's, and the bare levels the strained film's.", "bare_work_function_eV": 4.54}, "fit": "7 cells of FePt(001) on 1 of As₂Te₃(201), with [110] along [010], in 51.8 Å² and 96 atoms; the film is strained by +4.3% and −4.6% in the plane and +0.2% along its normal", "values": {"electron_barrier_eV": 0.28, "hole_barrier_eV": 0.39, "work_of_separation_J_per_m2": 2.53, "shortest_distance_across_A": 2.33, "interface_dipole_eV": -0.06}, "standard_errors": {}, "definitions": {"electron_barrier_eV": "The substrate's conduction edge less the Fermi level.", "hole_barrier_eV": "The Fermi level less the substrate's valence edge.", "work_of_separation_J_per_m2": "The energy to part the interface into two relaxed slabs, with the film still strained.", "shortest_distance_across_A": "The shortest distance between an atom of the substrate and one of the film.", "interface_dipole_eV": "How far joining raises the film's levels against the substrate's, from where a common vacuum level puts them."}, "search": ["the learned potential PET-MAD, with D3's dispersion, relaxed 32 placings of 2 pairs of endings, and has a work of separation of 3.97 J/m² for this one", "As₂Te₃ ends, before relaxing and in one cell of its face, in Te, Te at 0.6 Å, AsTe at 1.3 Å, As at 1.9 Å", "FePt ends, before relaxing and in one cell of its face, in Fe, Pt at 1.9 Å", "the potential has no spin, and was given Cr in place of Fe", "in the search, ferromagnetic FePt kept its bulk's structure throughout"], "other_endings": [], "bonding": "shortest distance across 2.33 Å (Fe–As, the film's atom first); contacts within 1.17 times their covalent radii and 0.7 Å of both atoms' shortest: Fe–As 7.7 per nm² at 2.33–2.55 Å, Fe–Te 23.2 per nm² at 2.56–2.79 Å", "structure": {"cell_A": [[4.022, 0.0, 0.0], [-2.011, 12.884, 0.0], [0.0, 0.0, 50.4]], "symbols": "Te Te As Te As As Te As Te Te Te Te As Te As As Te As Te Te Te Te As Te As As Te As Te Te Te Te As Te As As Te As Te Te Pt Fe Pt Fe Pt Fe Pt Fe Pt Fe Pt Fe Pt Fe Pt Fe Pt Fe Pt Fe Pt Fe Pt Fe Pt Fe Pt Fe Pt Fe Pt Fe Pt Fe Pt Fe Pt Fe Pt Fe Pt Fe Pt Fe Pt Fe Pt Fe Pt Fe Pt Fe Pt Fe Pt Fe", "substrate_atoms": 40, "positions_from_the_learned_potential_A": [[0.01, 0.71, 6.96], [2.02, 4.1, 7.52], [2.02, 11.34, 8.26], [-0.01, 7.73, 8.22], [2.01, 1.7, 8.8], [-0.0, 4.84, 9.4], [0.01, 11.75, 10.01], [2.01, 8.13, 10.0], [0.01, 2.46, 10.69], [2.02, 5.83, 11.29], [-0.0, 9.05, 12.61], [2.01, 12.42, 13.25], [-0.0, 6.72, 13.85], [2.01, 3.05, 13.99], [2.01, 9.98, 14.53], [2.01, 0.27, 15.1], [2.01, 7.2, 15.64], [0.0, 3.53, 15.78], [-0.0, 10.71, 16.38], [-0.0, 1.2, 17.02], [2.01, 4.43, 18.29], [-0.0, 7.8, 18.93], [2.01, 2.1, 19.53], [2.01, 11.31, 19.67], [0.0, 5.35, 20.21], [2.01, 8.53, 20.78], [0.0, 2.57, 21.32], [0.0, 11.79, 21.46], [2.01, 6.09, 22.06], [-0.0, 9.45, 22.7], [2.01, 12.18, 24.59], [2.01, 2.73, 24.47], [-0.0, 9.21, 26.43], [2.01, 7.55, 25.97], [2.01, 0.42, 25.96], [-0.0, 4.07, 25.53], [2.01, 11.25, 28.57], [0.0, 8.96, 28.93], [-0.0, 1.83, 28.62], [0.0, 5.48, 28.63], [2.01, 3.63, 43.44], [0.0, 3.63, 41.58], [2.01, 3.63, 39.72], [0.0, 3.63, 37.87], [2.01, 3.63, 36.01], [0.0, 3.63, 34.15], [2.01, 3.63, 32.3], [0.0, 3.63, 30.44], [2.01, 7.31, 43.44], [0.0, 7.31, 41.58], [2.01, 7.31, 39.72], [0.0, 7.31, 37.87], [2.01, 7.31, 36.01], [0.0, 7.31, 34.15], [2.01, 7.31, 32.3], [0.0, 7.31, 30.44], [0.0, 5.47, 43.44], [2.01, 5.47, 41.58], [0.0, 5.47, 39.72], [2.01, 5.47, 37.87], [0.0, 5.47, 36.01], [2.01, 5.47, 34.15], [0.0, 5.47, 32.3], [2.01, 5.47, 30.44], [2.01, 10.99, 43.44], [0.0, 10.99, 41.58], [2.01, 10.99, 39.72], [0.0, 10.99, 37.87], [2.01, 10.99, 36.01], [0.0, 10.99, 34.15], [2.01, 10.99, 32.3], [0.0, 10.99, 30.44], [0.0, 9.15, 43.44], [2.01, 9.15, 41.58], [0.0, 9.15, 39.72], [2.01, 9.15, 37.87], [0.0, 9.15, 36.01], [2.01, 9.15, 34.15], [0.0, 9.15, 32.3], [2.01, 9.15, 30.44], [0.0, 1.79, 43.44], [2.01, 1.79, 41.58], [0.0, 1.79, 39.72], [2.01, 1.79, 37.87], [0.0, 1.79, 36.01], [2.01, 1.79, 34.15], [0.0, 1.79, 32.3], [2.01, 1.79, 30.44], [0.0, 12.83, 43.44], [2.01, 12.83, 41.58], [0.0, 12.83, 39.72], [2.01, 12.83, 37.87], [0.0, 12.83, 36.01], [2.01, 12.83, 34.15], [0.0, 12.83, 32.3], [2.01, 12.83, 30.44]], "relaxed_positions_A": [[0.01, 0.71, 6.96], [2.02, 4.1, 7.52], [2.02, 11.34, 8.26], [-0.01, 7.73, 8.22], [2.01, 1.7, 8.8], [-0.0, 4.84, 9.4], [0.01, 11.75, 10.01], [2.01, 8.13, 10.0], [0.01, 2.46, 10.69], [2.02, 5.83, 11.29], [0.0, 9.05, 12.61], [2.01, 12.42, 13.25], [0.0, 6.72, 13.85], [2.01, 3.05, 13.99], [2.01, 9.98, 14.53], [2.01, 0.27, 15.1], [2.01, 7.2, 15.64], [0.0, 3.53, 15.78], [0.0, 10.71, 16.38], [0.0, 1.2, 17.02], [2.01, 4.43, 18.29], [0.0, 7.8, 18.93], [2.01, 2.1, 19.53], [2.01, 11.31, 19.67], [0.0, 5.35, 20.21], [2.01, 8.53, 20.78], [0.0, 2.57, 21.32], [0.0, 11.79, 21.46], [2.01, 6.09, 22.06], [0.0, 9.45, 22.7], [2.01, 12.18, 24.51], [2.01, 2.84, 24.5], [0.01, 9.03, 26.4], [2.02, 7.35, 25.8], [2.01, 0.46, 25.89], [-0.0, 4.17, 25.69], [2.01, 11.29, 28.46], [0.01, 8.75, 28.89], [-0.0, 1.79, 28.53], [0.01, 5.41, 28.62], [2.02, 3.56, 43.45], [0.01, 3.56, 41.59], [2.02, 3.56, 39.74], [0.01, 3.56, 37.88], [2.02, 3.56, 36.02], [0.01, 3.54, 34.19], [2.02, 3.55, 32.34], [0.01, 3.56, 30.47], [2.02, 7.24, 43.45], [0.01, 7.24, 41.59], [2.02, 7.24, 39.74], [0.01, 7.24, 37.88], [2.02, 7.24, 36.02], [0.01, 7.26, 34.15], [2.02, 7.26, 32.22], [0.0, 7.13, 30.56], [0.01, 5.4, 43.45], [2.02, 5.4, 41.59], [0.01, 5.4, 39.74], [2.02, 5.4, 37.88], [0.01, 5.4, 36.02], [2.02, 5.45, 34.16], [0.01, 5.38, 32.36], [2.02, 5.31, 30.43], [2.02, 10.92, 43.45], [0.01, 10.92, 41.59], [2.02, 10.92, 39.74], [0.01, 10.92, 37.88], [2.02, 10.92, 36.02], [0.01, 10.95, 34.14], [2.02, 10.92, 32.27], [-0.0, 10.86, 30.32], [0.01, 9.08, 43.45], [2.02, 9.08, 41.59], [0.01, 9.08, 39.74], [2.02, 9.08, 37.88], [0.01, 9.08, 36.02], [2.02, 9.07, 34.14], [0.01, 9.09, 32.28], [2.02, 9.2, 30.32], [0.01, 1.72, 43.45], [2.02, 1.72, 41.59], [0.01, 1.72, 39.74], [2.02, 1.72, 37.88], [0.01, 1.72, 36.02], [2.02, 1.66, 34.15], [0.01, 1.73, 32.32], [2.02, 1.79, 30.39], [0.01, 12.76, 43.45], [2.02, 12.76, 41.59], [0.01, 12.76, 39.74], [2.02, 12.76, 37.88], [0.01, 12.76, 36.02], [2.02, 12.75, 34.14], [0.01, 12.75, 32.2], [2.02, 12.85, 30.49]], "largest_force_eV_per_A": 0.075}, "notes_on_the_results": {"warnings": ["The joined cell has rearranged, moving an atom of As in As₂Te₃ by 3.1 Å, and another search could end elsewhere."]}, "run_times": ["structure search with the learned potential PET-MAD and D3 (96 atoms): 156 s on 16 vCPUs (AMD EPYC).", "r²SCAN+rVV10 potentials and edges of a bulk crystal in our DFT code (10 atoms): 6 s on 16 vCPUs (AMD EPYC).", "HSE06 band edges of a bulk crystal in our DFT code (10 atoms): 19 s on 16 vCPUs (AMD EPYC).", "r²SCAN+rVV10 relaxation of a slab in our DFT code, 3 runs (40 to 96 atoms): 87 to 2,231 s each on 16 vCPUs (AMD EPYC).", "r²SCAN+rVV10 single point of a slab in our DFT code (96 atoms): 336 s on 60 vCPUs (AMD EPYC).", "r²SCAN+rVV10 single point of a slab in our DFT code, 2 runs (40 to 56 atoms): 50 to 173 s each on 16 vCPUs (AMD EPYC)."]}